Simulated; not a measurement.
{"formula": "Ba3AlO4F", "space_group": "Pnma", "property": "infrared spectrum", "method": {"name": "r²SCAN, from the harmonic vibrations at Γ and the Born charges", "program": "dft", "known_error": "In our tests of r²SCAN on 200 measured infrared and Raman lines of 41 crystals, half of the frequencies were within 1.6% and nine in ten within 7%, soft ones worst, but no intensity was compared with a measurement."}, "notes": ["By symmetry, the optical modes are 16Ag + 11B1g + 16B2g + 11B3g, seen in Raman spectra alone; 15B1u + 10B2u + 15B3u, seen in infrared spectra alone; and 11Au, seen in neither.", "Only a few kinds of bond are examined in naming a mode's motion, so it may also stretch others.", "The lines are at their harmonic, transverse frequencies. Stability away from Γ wasn't calculated. Intensities are areas, averaged over directions and for a mole of the formula as it's written. A relative one has the largest as 100, and is null where symmetry forbids the line. Brackets give the direction of the field that is absorbed. Only the main shares of the kinetic energy are given.", "The remaining notes are on the crystal's structure and ground state.", "The gap in r²SCAN is typically 20 to 30% too narrow, by our tests."], "structure": {"cell": {"a": 10.441, "b": 8.136, "c": 7.259}, "sites": [["Ba", "4c", 0.035, 0.25, 0.0993], ["Ba", "8d", 0.1673, 0.0249, 0.6001], ["Al", "4c", 0.3976, 0.25, 0.8104], ["O", "4c", 0.2324, 0.25, 0.8704], ["O", "4c", 0.4898, 0.25, 0.0153], ["O", "8d", 0.0717, 0.5655, 0.1936], ["F", "4c", 0.2716, 0.25, 0.3372]], "relaxed_in": "r²SCAN", "starting_structure": "a guess, made by putting other elements into another crystal's structure, and relaxing or resizing it with learned potentials"}, "values": {"infrared_active_lines": 40, "strongest_line_cm-1": 752, "its_intensity_km_per_mol": 751, "total_intensity_km_per_mol": 4946, "highest_polar_longitudinal_frequency_cm-1": 807, "lines": [{"frequency_cm-1": 55, "symmetry": "B1g", "relative_intensity": null, "raman_active": true, "kinetic_energy": "Ba 99%"}, {"frequency_cm-1": 58, "symmetry": "Au", "relative_intensity": null, "raman_active": false, "kinetic_energy": "Ba 99%"}, {"frequency_cm-1": 66, "symmetry": "Ag", "relative_intensity": null, "raman_active": true, "kinetic_energy": "Ba 98%"}, {"frequency_cm-1": 71, "symmetry": "B3g", "relative_intensity": null, "raman_active": true, "kinetic_energy": "Ba 85%"}, {"frequency_cm-1": 72, "symmetry": "Au", "relative_intensity": null, "raman_active": false, "kinetic_energy": "Ba 89%"}, {"frequency_cm-1": 75, "symmetry": "B3g", "relative_intensity": null, "raman_active": true, "kinetic_energy": "Ba 95%"}, {"frequency_cm-1": 75, "symmetry": "B3u (∥ a)", "relative_intensity": 0, "raman_active": false, "kinetic_energy": "Ba 89%"}, {"frequency_cm-1": 79, "symmetry": "B2u (∥ b)", "relative_intensity": 0, "raman_active": false, "kinetic_energy": "Ba 98%"}, {"frequency_cm-1": 80, "symmetry": "Au", "relative_intensity": null, "raman_active": false, "kinetic_energy": "Ba 95%"}, {"frequency_cm-1": 82, "symmetry": "B1u (∥ c)", "relative_intensity": 0, "raman_active": false, "kinetic_energy": "Ba 99%"}, {"frequency_cm-1": 83, "symmetry": "B2g", "relative_intensity": null, "raman_active": true, "kinetic_energy": "Ba 98%"}, {"frequency_cm-1": 87, "symmetry": "B1g", "relative_intensity": null, "raman_active": true, "kinetic_energy": "Ba 99%"}, {"frequency_cm-1": 88, "symmetry": "B2u (∥ b)", "relative_intensity": 0, "raman_active": false, "kinetic_energy": "Ba 94%"}, {"frequency_cm-1": 88, "symmetry": "B3g", "relative_intensity": null, "raman_active": true, "kinetic_energy": "Ba 83%"}, {"frequency_cm-1": 94, "symmetry": "Ag", "relative_intensity": null, "raman_active": true, "kinetic_energy": "Ba 85%"}, {"frequency_cm-1": 95, "symmetry": "Ag", "relative_intensity": null, "raman_active": true, "kinetic_energy": "Ba 95%"}, {"frequency_cm-1": 99, "symmetry": "B2g", "relative_intensity": null, "raman_active": true, "kinetic_energy": "Ba 95%"}, {"frequency_cm-1": 101, "symmetry": "Au", "relative_intensity": null, "raman_active": false, "kinetic_energy": "Ba 94%"}, {"frequency_cm-1": 103, "symmetry": "B1u (∥ c)", "relative_intensity": 9, "raman_active": false, "kinetic_energy": "Ba 85%"}, {"frequency_cm-1": 103, "symmetry": "B1g", "relative_intensity": null, "raman_active": true, "kinetic_energy": "Ba 86%"}, {"frequency_cm-1": 104, "symmetry": "B2g", "relative_intensity": null, "raman_active": true, "kinetic_energy": "Ba 91%"}, {"frequency_cm-1": 106, "symmetry": "B2u (∥ b)", "relative_intensity": 0, "raman_active": false, "kinetic_energy": "Ba 97%"}, {"frequency_cm-1": 106, "symmetry": "B3u (∥ a)", "relative_intensity": 0, "raman_active": false, "kinetic_energy": "Ba 85%"}, {"frequency_cm-1": 108, "symmetry": "Ag", "relative_intensity": null, "raman_active": true, "kinetic_energy": "Ba 90%"}, {"frequency_cm-1": 110, "symmetry": "B1g", "relative_intensity": null, "raman_active": true, "kinetic_energy": "Ba 88%"}, {"frequency_cm-1": 113, "symmetry": "B1u (∥ c)", "relative_intensity": 2, "raman_active": false, "kinetic_energy": "Ba 97%"}, {"frequency_cm-1": 118, "symmetry": "Ag", "relative_intensity": null, "raman_active": true, "kinetic_energy": "Ba 78%"}, {"frequency_cm-1": 120, "symmetry": "B3u (∥ a)", "relative_intensity": 19, "raman_active": false, "kinetic_energy": "Ba 54%, O 32%"}, {"frequency_cm-1": 121, "symmetry": "B3g", "relative_intensity": null, "raman_active": true, "kinetic_energy": "F 42%, Ba 37%, O 20%"}, {"frequency_cm-1": 122, "symmetry": "Au", "relative_intensity": null, "raman_active": false, "kinetic_energy": "O 84%", "motion": "turns AlO₄ groups"}, {"frequency_cm-1": 122, "symmetry": "B2g", "relative_intensity": null, "raman_active": true, "kinetic_energy": "Ba 79%"}, {"frequency_cm-1": 129, "symmetry": "B1u (∥ c)", "relative_intensity": 12, "raman_active": false, "kinetic_energy": "Ba 79%"}, {"frequency_cm-1": 130, "symmetry": "B2u (∥ b)", "relative_intensity": 20, "raman_active": false, "kinetic_energy": "F 72%, O 20%"}, {"frequency_cm-1": 134, "symmetry": "B3g", "relative_intensity": null, "raman_active": true, "kinetic_energy": "Ba 67%, F 25%"}, {"frequency_cm-1": 136, "symmetry": "B1g", "relative_intensity": null, "raman_active": true, "kinetic_energy": "O 52%, F 40%"}, {"frequency_cm-1": 141, "symmetry": "B2g", "relative_intensity": null, "raman_active": true, "kinetic_energy": "Ba 85%"}, {"frequency_cm-1": 147, "symmetry": "B3u (∥ a)", "relative_intensity": 31, "raman_active": false, "kinetic_energy": "Ba 74%, O 18%"}, {"frequency_cm-1": 147, "symmetry": "B3g", "relative_intensity": null, "raman_active": true, "kinetic_energy": "O 87%", "motion": "turns AlO₄ groups"}, {"frequency_cm-1": 149, "symmetry": "Ag", "relative_intensity": null, "raman_active": true, "kinetic_energy": "O 42%, Ba 27%, F 25%"}, {"frequency_cm-1": 153, "symmetry": "B3u (∥ a)", "relative_intensity": 0, "raman_active": false, "kinetic_energy": "Ba 54%, F 25%, O 19%"}, {"frequency_cm-1": 154, "symmetry": "B1u (∥ c)", "relative_intensity": 65, "raman_active": false, "kinetic_energy": "Ba 40%, F 36%, O 22%"}, {"frequency_cm-1": 160, "symmetry": "Au", "relative_intensity": null, "raman_active": false, "kinetic_energy": "F 82%"}, {"frequency_cm-1": 162, "symmetry": "B3u (∥ a)", "relative_intensity": 55, "raman_active": false, "kinetic_energy": "Ba 41%, O 33%, F 20%"}, {"frequency_cm-1": 163, "symmetry": "B1g", "relative_intensity": null, "raman_active": true, "kinetic_energy": "O 61%, F 32%"}, {"frequency_cm-1": 164, "symmetry": "B2g", "relative_intensity": null, "raman_active": true, "kinetic_energy": "F 57%, Ba 21%, O 17%"}, {"frequency_cm-1": 164, "symmetry": "B2u (∥ b)", "relative_intensity": 30, "raman_active": false, "kinetic_energy": "O 83%", "motion": "turns AlO₄ groups"}, {"frequency_cm-1": 166, "symmetry": "Ag", "relative_intensity": null, "raman_active": true, "kinetic_energy": "F 54%, O 29%"}, {"frequency_cm-1": 172, "symmetry": "B3g", "relative_intensity": null, "raman_active": true, "kinetic_energy": "O 64%, F 17%, Ba 16%"}, {"frequency_cm-1": 180, "symmetry": "B1u (∥ c)", "relative_intensity": 0, "raman_active": false, "kinetic_energy": "O 78%, F 20%", "motion": "turns AlO₄ groups"}, {"frequency_cm-1": 181, "symmetry": "Ag", "relative_intensity": null, "raman_active": true, "kinetic_energy": "F 47%, O 46%"}, {"frequency_cm-1": 183, "symmetry": "B3u (∥ a)", "relative_intensity": 5, "raman_active": false, "kinetic_energy": "O 78%"}, {"frequency_cm-1": 186, "symmetry": "Au", "relative_intensity": null, "raman_active": false, "kinetic_energy": "O 86%"}, {"frequency_cm-1": 186, "symmetry": "B2g", "relative_intensity": null, "raman_active": true, "kinetic_energy": "O 79%, F 17%", "motion": "turns AlO₄ groups"}, {"frequency_cm-1": 186, "symmetry": "B1u (∥ c)", "relative_intensity": 4, "raman_active": false, "kinetic_energy": "F 65%, O 25%"}, {"frequency_cm-1": 189, "symmetry": "B2u (∥ b)", "relative_intensity": 10, "raman_active": false, "kinetic_energy": "O 78%", "motion": "turns AlO₄ groups"}, {"frequency_cm-1": 190, "symmetry": "B3u (∥ a)", "relative_intensity": 3, "raman_active": false, "kinetic_energy": "F 62%, O 26%"}, {"frequency_cm-1": 199, "symmetry": "B2u (∥ b)", "relative_intensity": 57, "raman_active": false, "kinetic_energy": "O 79%"}, {"frequency_cm-1": 200, "symmetry": "Ag", "relative_intensity": null, "raman_active": true, "kinetic_energy": "O 59%, Al 21%, F 16%", "motion": "shifts AlO₄ groups"}, {"frequency_cm-1": 201, "symmetry": "B2g", "relative_intensity": null, "raman_active": true, "kinetic_energy": "O 44%, F 32%"}, {"frequency_cm-1": 202, "symmetry": "B1g", "relative_intensity": null, "raman_active": true, "kinetic_energy": "O 83%", "motion": "turns AlO₄ groups"}, {"frequency_cm-1": 204, "symmetry": "B1u (∥ c)", "relative_intensity": 10, "raman_active": false, "kinetic_energy": "O 45%, F 39%"}, {"frequency_cm-1": 209, "symmetry": "Ag", "relative_intensity": null, "raman_active": true, "kinetic_energy": "O 51%, F 43%"}, {"frequency_cm-1": 210, "symmetry": "Au", "relative_intensity": null, "raman_active": false, "kinetic_energy": "O 80%"}, {"frequency_cm-1": 219, "symmetry": "B3u (∥ a)", "relative_intensity": 0, "raman_active": false, "kinetic_energy": "F 63%, O 29%"}, {"frequency_cm-1": 222, "symmetry": "B3g", "relative_intensity": null, "raman_active": true, "kinetic_energy": "O 72%", "motion": "shifts AlO₄ groups"}, {"frequency_cm-1": 230, "symmetry": "B2g", "relative_intensity": null, "raman_active": true, "kinetic_energy": "O 49%, F 25%, Al 23%", "motion": "shifts AlO₄ groups"}, {"frequency_cm-1": 240, "symmetry": "B1u (∥ c)", "relative_intensity": 3, "raman_active": false, "kinetic_energy": "O 40%, Al 29%, F 23%", "motion": "shifts AlO₄ groups"}, {"frequency_cm-1": 242, "symmetry": "B1g", "relative_intensity": null, "raman_active": true, "kinetic_energy": "O 51%, Al 33%", "motion": "shifts AlO₄ groups"}, {"frequency_cm-1": 254, "symmetry": "B2g", "relative_intensity": null, "raman_active": true, "kinetic_energy": "F 47%, O 28%, Al 16%"}, {"frequency_cm-1": 299, "symmetry": "B2g", "relative_intensity": null, "raman_active": true, "kinetic_energy": "O 94%", "motion": "bends AlO₄ groups"}, {"frequency_cm-1": 300, "symmetry": "B2u (∥ b)", "relative_intensity": 1, "raman_active": false, "kinetic_energy": "O 100%", "motion": "bends AlO₄ groups"}, {"frequency_cm-1": 303, "symmetry": "B1u (∥ c)", "relative_intensity": 2, "raman_active": false, "kinetic_energy": "O 96%", "motion": "bends AlO₄ groups"}, {"frequency_cm-1": 304, "symmetry": "B1g", "relative_intensity": null, "raman_active": true, "kinetic_energy": "O 99%", "motion": "bends AlO₄ groups"}, {"frequency_cm-1": 306, "symmetry": "Ag", "relative_intensity": null, "raman_active": true, "kinetic_energy": "O 94%", "motion": "bends AlO₄ groups"}, {"frequency_cm-1": 343, "symmetry": "Au", "relative_intensity": null, "raman_active": false, "kinetic_energy": "O 92%", "motion": "bends AlO₄ groups"}, {"frequency_cm-1": 347, "symmetry": "B3g", "relative_intensity": null, "raman_active": true, "kinetic_energy": "O 93%", "motion": "bends AlO₄ groups"}, {"frequency_cm-1": 356, "symmetry": "B3u (∥ a)", "relative_intensity": 0, "raman_active": false, "kinetic_energy": "O 85%", "motion": "bends AlO₄ groups"}, {"frequency_cm-1": 403, "symmetry": "Ag", "relative_intensity": null, "raman_active": true, "kinetic_energy": "O 70%, Al 27%", "motion": "bends AlO₄ groups"}, {"frequency_cm-1": 404, "symmetry": "B2u (∥ b)", "relative_intensity": 18, "raman_active": false, "kinetic_energy": "O 70%, Al 28%", "motion": "bends AlO₄ groups"}, {"frequency_cm-1": 404, "symmetry": "B2g", "relative_intensity": null, "raman_active": true, "kinetic_energy": "O 70%, Al 27%", "motion": "bends AlO₄ groups"}, {"frequency_cm-1": 411, "symmetry": "B3u (∥ a)", "relative_intensity": 21, "raman_active": false, "kinetic_energy": "O 66%, Al 33%", "motion": "bends AlO₄ groups"}, {"frequency_cm-1": 413, "symmetry": "Ag", "relative_intensity": null, "raman_active": true, "kinetic_energy": "O 66%, Al 33%", "motion": "bends AlO₄ groups"}, {"frequency_cm-1": 420, "symmetry": "B1u (∥ c)", "relative_intensity": 21, "raman_active": false, "kinetic_energy": "O 66%, Al 31%", "motion": "bends AlO₄ groups"}, {"frequency_cm-1": 422, "symmetry": "Au", "relative_intensity": null, "raman_active": false, "kinetic_energy": "O 77%, Al 21%", "motion": "bends AlO₄ groups"}, {"frequency_cm-1": 429, "symmetry": "B3g", "relative_intensity": null, "raman_active": true, "kinetic_energy": "O 79%, Al 20%", "motion": "bends AlO₄ groups"}, {"frequency_cm-1": 442, "symmetry": "B3u (∥ a)", "relative_intensity": 4, "raman_active": false, "kinetic_energy": "O 73%, Al 25%", "motion": "bends AlO₄ groups"}, {"frequency_cm-1": 444, "symmetry": "B2g", "relative_intensity": null, "raman_active": true, "kinetic_energy": "O 83%, Al 15%", "motion": "bends AlO₄ groups"}, {"frequency_cm-1": 457, "symmetry": "B1u (∥ c)", "relative_intensity": 0, "raman_active": false, "kinetic_energy": "O 87%", "motion": "bends AlO₄ groups"}, {"frequency_cm-1": 461, "symmetry": "B1g", "relative_intensity": null, "raman_active": true, "kinetic_energy": "O 85%", "motion": "bends AlO₄ groups"}, {"frequency_cm-1": 671, "symmetry": "B3u (∥ a)", "relative_intensity": 10, "raman_active": false, "kinetic_energy": "O 94%", "motion": "stretches Al–O"}, {"frequency_cm-1": 674, "symmetry": "Ag", "relative_intensity": null, "raman_active": true, "kinetic_energy": "O 86%", "motion": "stretches Al–O"}, {"frequency_cm-1": 676, "symmetry": "B2g", "relative_intensity": null, "raman_active": true, "kinetic_energy": "O 94%", "motion": "stretches Al–O"}, {"frequency_cm-1": 681, "symmetry": "B1u (∥ c)", "relative_intensity": 9, "raman_active": false, "kinetic_energy": "O 94%", "motion": "stretches Al–O"}, {"frequency_cm-1": 692, "symmetry": "B3u (∥ a)", "relative_intensity": 71, "raman_active": false, "kinetic_energy": "O 59%, Al 41%", "motion": "stretches Al–O antisymmetrically"}, {"frequency_cm-1": 692, "symmetry": "Ag", "relative_intensity": null, "raman_active": true, "kinetic_energy": "O 60%, Al 40%", "motion": "stretches Al–O antisymmetrically"}, {"frequency_cm-1": 707, "symmetry": "B1u (∥ c)", "relative_intensity": 15, "raman_active": false, "kinetic_energy": "O 55%, Al 45%", "motion": "stretches Al–O antisymmetrically"}, {"frequency_cm-1": 715, "symmetry": "B2g", "relative_intensity": null, "raman_active": true, "kinetic_energy": "O 56%, Al 43%", "motion": "stretches Al–O antisymmetrically"}, {"frequency_cm-1": 720, "symmetry": "Ag", "relative_intensity": null, "raman_active": true, "kinetic_energy": "O 65%, Al 35%", "motion": "stretches Al–O antisymmetrically"}, {"frequency_cm-1": 724, "symmetry": "B1u (∥ c)", "relative_intensity": 49, "raman_active": false, "kinetic_energy": "O 60%, Al 39%", "motion": "stretches Al–O antisymmetrically"}, {"frequency_cm-1": 727, "symmetry": "B3u (∥ a)", "relative_intensity": 2, "raman_active": false, "kinetic_energy": "O 61%, Al 38%", "motion": "stretches Al–O antisymmetrically"}, {"frequency_cm-1": 745, "symmetry": "B2g", "relative_intensity": null, "raman_active": true, "kinetic_energy": "O 60%, Al 39%", "motion": "stretches Al–O antisymmetrically"}, {"frequency_cm-1": 752, "symmetry": "Au", "relative_intensity": null, "raman_active": false, "kinetic_energy": "O 51%, Al 49%", "motion": "stretches Al–O antisymmetrically"}, {"frequency_cm-1": 752, "symmetry": "B2u (∥ b)", "relative_intensity": 100, "raman_active": false, "kinetic_energy": "O 51%, Al 49%", "motion": "stretches Al–O antisymmetrically"}, {"frequency_cm-1": 761, "symmetry": "B3g", "relative_intensity": null, "raman_active": true, "kinetic_energy": "O 52%, Al 48%", "motion": "stretches Al–O antisymmetrically"}, {"frequency_cm-1": 768, "symmetry": "B1g", "relative_intensity": null, "raman_active": true, "kinetic_energy": "O 51%, Al 49%", "motion": "stretches Al–O antisymmetrically"}]}, "ground_state": {"method": "r²SCAN", "program": "dft", "energy_above_hull_meV_per_atom": 0, "magnetic_order": "none"}, "notes_on_the_results": {"notes": ["The Born charges, as means over directions and each element's atoms, are 2.65 for Ba, 2.30 for Al, −2.21 for O and −1.42 for F."]}, "run_times": {"this_property": ["r²SCAN DFPT Γ-point phonons, permittivity and Born charges with their ground state (36 atoms, 24 k-points, further k-points of its own for the field's response): 3.5 min on 16 vCPUs (Intel Xeon)."]}}